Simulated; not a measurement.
{"formula": "Li7CrN4", "space_group": "P4_2/nmc", "property": "altermagnetism and spin splitting", "method": {"name": "r²SCAN", "program": "dft", "known_error": "Its classing of a given order agreed with a second analysis for all 137 antiferromagnets in our tests, so it is as sure as the calculated order and structure."}, "notes": ["The remaining notes are on the crystal's structure and ground state.", "r²SCAN can choose the wrong magnetic order, or give one to a crystal that really has none."], "caution": "The crystal's structure or ground state is in some doubt; see the notes after the results.", "structure": {"origin_choice": 2, "cell": {"a": 6.687, "c": 4.804}, "sites": [["Li", "2a", 0.75, 0.25, 0.75], ["Li", "4d", 0.25, 0.25, 0.1599], ["Li", "8f", 0.0128, 0.9872, 0.25], ["Cr", "2b", 0.75, 0.25, 0.25], ["N", "8g", 0.25, 0.524, 0.9571]], "relaxed_in": "r²SCAN", "starting_structure": "a guess, made by putting other elements into another crystal's structure, and relaxing or resizing it with learned potentials"}, "values": {"is_altermagnet": false, "largest_spin_moment_within_a_sphere_μB": 0.76}, "ground_state": {"method": "r²SCAN", "program": "dft", "energy_above_hull_meV_per_atom": 0, "magnetic_order": "antiferromagnetic"}, "notes_on_the_results": {"notes": ["In the calculated order, spins are parallel out to 4.80 Å, and opposed in all of the Cr–Cr pairs at 5.30 Å and in none at 6.69 Å. The real crystal's pattern can be another.", "It isn't an altermagnet, since an inversion takes one spin's atoms to the other's, which makes the two spins' bands the same at every k-point. None of the orders that were searched is one.", "The remaining notes are on the crystal's structure and ground state.", "Calculated moments can open a gap as narrow as this crystal's in one that is really a metal, as r²SCAN's do in TaSe₂, though a real gap may also be wider."]}}